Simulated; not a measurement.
{"formula": "Ge(PO4)(OH)", "space_group": "P2_1/c", "property": "orbital make-up of the electronic states", "method": {"name": "r²SCAN, with Löwdin's projections of the states", "program": "our DFT code", "known_error": "In our tests on 61 crystals, our DFT code and VASP agreed within 0.05 eV on a centre and 1 point on a share nine times in ten, but another choice of orbitals often changes a share by 10 to 60% of itself, and typically moves a centre by 0.1 eV, or by 0.3 for an early metal's d and 0.7 for a metal's p."}, "notes": ["Our DFT code projects the states on free atoms' orbitals, made orthogonal by Löwdin's method, and our own script averages over energy, so counts and shares are approximate.", "A shell's centre is the mean energy of the middle 80% of its filled states, over all its element's atoms, and its marks are the means around their 10% and 90% points. Its count includes its share of the bonds, so a formally empty shell has one too.", "What a shell has below the lowest energy that is counted, as in the 2s bands of N, O and F, is left out, so its count can be short.", "Energies are from the valence-band top, and states are counted down to −12 eV, or −17 for Ge 4s. A shell may have gaps between its marks, so its centre is a mean and needn't be a level. Weight in a distant band can pull a mark far out, and the centre too.", "The shares of the highest filled and the lowest empty state are means over any states that are degenerate with them. Those within 0.3 eV can differ, since a flatter band nearby can outweigh that state.", "The rest of the states lies in shells that aren't named, such as most elements' outer s, or in no orbital, as between the atoms.", "The remaining notes are on the crystal's structure and ground state.", "The gap in r²SCAN is typically 20 to 30% too narrow, by our tests."], "structure": {"cell": {"a": 7.079, "b": 6.987, "c": 7.172, "beta": 120.24}, "sites": [["Ge", "4e", 0.2468, 0.2481, 0.2474], ["H", "4e", 0.2052, 0.0203, 0.9747], ["P", "4e", 0.2519, 0.6268, 0.0025], ["O", "4e", 0.0602, 0.731, 0.403], ["O", "4e", 0.2368, 0.5009, 0.1693], ["O", "4e", 0.2429, 0.1563, 0.9948], ["O", "4e", 0.2535, 0.5041, 0.8262], ["O", "4e", 0.4507, 0.7413, 0.6071]], "relaxed_in": "r²SCAN", "starting_structure": "a guess, made by putting other elements into another crystal's structure, and relaxing or resizing it with learned potentials"}, "values": {"filled_shells": {"Ge 4s": {"electrons_per_atom": 0.6, "centre_eV": -9.51, "lower_mark_eV": -10.7, "upper_mark_eV": -5.9}, "Ge 4p": {"electrons_per_atom": 1.0, "centre_eV": -6.23, "lower_mark_eV": -8.6, "upper_mark_eV": -3.3}, "H 1s": {"electrons_per_atom": 0.3, "centre_eV": -6.28, "lower_mark_eV": -7.7, "upper_mark_eV": -3.9}, "P 3p": {"electrons_per_atom": 1.1, "centre_eV": -5.45, "lower_mark_eV": -8.0, "upper_mark_eV": -2.6}, "O 2p": {"electrons_per_atom": 5.0, "centre_eV": -3.14, "lower_mark_eV": -7.6, "upper_mark_eV": -0.7}}, "shares_within_0.3_eV_of_the_valence_band_top_percent": {"O 2p": 98, "the rest": 1}, "shares_within_0.3_eV_of_the_conduction_band_bottom_percent": {"Ge 4s": 47, "O 2p": 12, "P 3p": 3, "H 1s": 1, "Ge 4p": 1, "the rest": 36}, "shares_of_the_highest_filled_state_percent": {"O 2p": 99, "the rest": 1}, "shares_of_the_lowest_empty_state_percent": {"Ge 4s": 48, "O 2p": 9, "P 3p": 3, "H 1s": 2, "the rest": 38}}, "ground_state": {"method": "r²SCAN", "program": "our DFT code", "energy_above_hull_meV_per_atom": 0, "magnetic_order": "none"}, "run_times": {"this_property": ["Our DFT code, r²SCAN single point with density of states (32 atoms, 4×4×4 k-mesh, 648-point k-mesh for the density of states): 56 s on 16 vCPUs (Intel Xeon)."]}}